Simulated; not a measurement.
{"material": "I4₁/amd ZrSiO₄(110) on P4/nmm PrOBr(001)", "family": "junctions of semiconductors and insulators", "design": {"substrate": "PrOBr", "film": "ZrSiO4", "fit": 1}, "method": "One abrupt interface between two stoichiometric slabs in vacuum, at 0 K, with the film strained to the substrate. Indices are on the axes of each space group's standard setting. Each crystal was relaxed beforehand in r²SCAN+rVV10 in VASP. The learned potential PET-MAD ranked its faces and endings, and with D3 chose the arrangement, and but for magnetic metals and some other magnets set the film's thinning and inner displacements and each slab's far face, which DFT holds as they are. r²SCAN+rVV10 in our DFT code (PAW, 480 eV, dipole correction) relaxed up to 6 Å on each side of the interface, and the same atoms of each slab alone, for up to three pairs of endings. The values are those of the pair with the highest work of separation less the cost of its two cuts, which is the potential's less what the bare slabs gain in DFT. Band edges are those of the unstrained bulk crystals in HSE06, plus any spin–orbit shift from r²SCAN in VASP, lined up by the atoms' potentials in each slab's middle, and followed to the interface along any field there.", "check_against_measurements": {"summary": "The valence offsets were compared with published measurements on 103 pairs, whatever face was measured, and the conduction offsets on 40, many of them derived from measured gaps. They were 0.91 and 0.93 eV off (root mean square). Half of the valence offsets were within 0.38 eV, but 19 missed by over 1 eV, and the worst by 3.9 eV. Sorted afterwards, those with a face that is said to be made neutral by a partly filled plane, or with a warning of a field, did no better than predicting no change, and those with a gap of over 6 eV were about 1.2 eV off. The work and the dipole are unchecked. About a fifth of the library was added after this comparison: most of its magnets, ordered alloys and semimetals, every crystal of over 24 atoms, and those with Pr, Nd or a noble gas.", "properties": {"valence offset": {"bar": "missed, with a mean error in a change of 0.92 eV, against a bar of 0.35 and 1.76 for predicting no change", "least_change_taken_as_resolved": "0.95 eV"}, "conduction offset": {"bar": "missed, with a mean error in a change of 0.70 eV, against a bar of 0.35 and 1.42 for predicting no change", "least_change_taken_as_resolved": "0.95 eV"}}}, "warnings": ["The 4f electrons of Pr are held in the core, as for a trivalent atom, by pslibrary's PAW files with an added f projector that was set by agreement with VASP.", "In real PrOBr, 4f levels can lie inside this gap, which may then be narrower by over 1 eV, with a higher valence edge, and neither code has them.", "Nothing tests how far the two crystals would react in time, or whether this interface could be grown. Other faces, endings or oxygen contents can give very different values."], "substrate": {"formula": "PrOBr", "space_group": "P4/nmm", "lattice_lengths_A": [4.102, 4.102, 7.367], "face": "(001)", "cells_in_the_ending": 1, "outer_planes_before_relaxing": "Br, Pr at 1.5 Å, O₂ at 2.7 Å", "on_the_relaxed_bare_face": "each element's outermost atom lies at a depth of 0.0 Å for Br, 1.6 Å for Pr and 2.8 Å for O", "hse06_gap_eV": 5.38, "r2scan_rvv10_gap_without_spin_orbit_coupling_eV": 4.8, "spin_orbit_coupling_included": true, "bare_ionisation_energy_eV": 7.69, "bare_electron_affinity_eV": 2.31}, "film": {"formula": "ZrSiO4", "space_group": "I4_1/amd", "lattice_lengths_A": [6.605, 6.605, 5.99], "face": "(110)", "cells_in_the_ending": 1, "outer_planes_before_relaxing": "O₂, ZrSi at 0.9 Å, O₂ at 1.7 Å, O₂ at 2.3 Å", "on_the_relaxed_bare_face": "each element's outermost atom lies at a depth of 0.0 Å for O, 0.8 Å for Si and 1.1 Å for Zr", "note": "The lattice lengths are the unstrained crystal's, and the bare levels the strained film's.", "hse06_gap_eV": 6.49, "r2scan_rvv10_gap_without_spin_orbit_coupling_eV": 5.27, "spin_orbit_coupling_included": true, "bare_ionisation_energy_eV": 9.4, "bare_electron_affinity_eV": 2.91}, "fit": "3 cells of ZrSiO₄(110) on 5 of PrOBr(001), with [001] along [110], in 84.1 Å² and 234 atoms; the film is strained by +3.5% and −3.1% in the plane and −0.5% along its normal", "values": {"valence_offset_eV": -1.65, "conduction_offset_eV": -0.54, "work_of_separation_J_per_m2": 0.19, "shortest_distance_across_A": 3.14, "interface_dipole_eV": 0.05, "alignment": "staggered (type II), with the lower conduction edge in ZrSiO₄ and the higher valence edge in PrOBr"}, "standard_errors": {}, "definitions": {"valence_offset_eV": "The film's valence edge less the substrate's.", "conduction_offset_eV": "The film's conduction edge less the substrate's.", "work_of_separation_J_per_m2": "The energy to part the interface into two relaxed slabs, with the film still strained.", "shortest_distance_across_A": "The shortest distance between an atom of the substrate and one of the film.", "interface_dipole_eV": "How far joining raises the film's levels against the substrate's, from where a common vacuum level puts them."}, "search": ["the learned potential PET-MAD, with D3's dispersion, relaxed 32 placings, and has a work of separation of 0.25 J/m² for this one", "PrOBr ends, before relaxing and in one cell of its face, in Br, Pr at 1.5 Å, O₂ at 2.7 Å", "ZrSiO₄ ends, before relaxing and in one cell of its face, in O₂, ZrSi at 0.9 Å, O₂ at 1.7 Å, O₂ at 2.3 Å", "the potential has no spin, and was given La in place of Pr"], "other_endings": [], "bonding": "shortest distance across 3.14 Å (O–Br, the film's atom first); contacts within 1.17 times their covalent radii and 0.7 Å of both atoms' shortest: none", "structure": {"cell_A": [[4.102, 4.102, 0.0], [-12.307, 8.205, 0.0], [0.0, 0.0, 56.0]], "symbols": "Br Pr O O Pr Br Br Pr O O Pr Br Br Pr O O Pr Br Br Pr O O Pr Br Br Pr O O Pr Br Br Pr O O Pr Br Br Pr O O Pr Br Br Pr O O Pr Br Br Pr O O Pr Br Br Pr O O Pr Br Br Pr O O Pr Br Br Pr O O Pr Br Br Pr O O Pr Br Br Pr O O Pr Br Br Pr O O Pr Br O O Zr Si O O O O Zr Si O O O O Zr Si O O O O Zr Si O O O O Zr Si O O O O Zr Si O O O O Zr Si O O O O Zr Si O O O O Zr Si O O O O Zr Si O O O O Zr Si O O O O Zr Si O O O O Zr Si O O O O Zr Si O O O O Zr Si O O O O Zr Si O O O O Zr Si O O O O Zr Si O O O O Zr Si O O O O Zr Si O O O O Zr Si O O O O Zr Si O O O O Zr Si O O O O Zr Si O O", "substrate_atoms": 90, "positions_from_the_learned_potential_A": [[-6.15, 8.21, 7.41], [-8.2, 10.25, 9.02], [-8.2, 8.21, 10.23], [-6.15, 10.26, 10.23], [-6.15, 8.21, 11.45], [-8.2, 10.26, 12.96], [-6.15, 8.2, 14.97], [-8.2, 10.26, 16.46], [-8.2, 8.2, 17.65], [-6.15, 10.26, 17.65], [-6.15, 8.2, 18.84], [-8.2, 10.26, 20.33], [-6.15, 8.2, 22.34], [-8.22, 10.25, 23.86], [-8.2, 8.21, 25.03], [-6.15, 10.26, 25.04], [-6.15, 8.22, 26.28], [-8.21, 10.15, 27.77], [-2.05, 4.1, 7.41], [-4.1, 6.15, 9.02], [-4.1, 4.1, 10.23], [-2.05, 6.15, 10.23], [-2.05, 4.1, 11.45], [-4.1, 6.15, 12.96], [-2.05, 4.1, 14.97], [-4.1, 6.15, 16.46], [-4.1, 4.1, 17.65], [-2.05, 6.15, 17.65], [-2.05, 4.1, 18.84], [-4.1, 6.15, 20.33], [-2.05, 4.1, 22.34], [-4.08, 6.16, 23.88], [-4.09, 4.12, 25.12], [-2.04, 6.16, 25.11], [-2.05, 4.11, 26.36], [-4.07, 6.25, 27.93], [-6.15, 4.1, 7.41], [-8.2, 6.15, 9.02], [-4.1, 8.21, 10.23], [-6.15, 6.15, 10.23], [-6.15, 4.1, 11.45], [-8.2, 6.15, 12.96], [-2.05, 8.2, 14.97], [-8.2, 6.15, 16.46], [-4.1, 8.2, 17.65], [-6.15, 6.15, 17.65], [-2.05, 8.2, 18.84], [-8.2, 6.15, 20.33], [-2.05, 8.2, 22.34], [-8.19, 6.16, 23.86], [-4.08, 8.21, 25.08], [-6.13, 6.16, 25.07], [-6.15, 4.13, 26.32], [-8.2, 6.25, 27.74], [-10.26, 8.21, 7.41], [0.0, 2.05, 9.02], [-12.3, 8.21, 10.23], [-10.25, 10.26, 10.23], [-10.26, 8.21, 11.45], [-0.0, 2.05, 12.96], [-10.26, 8.2, 14.97], [-0.0, 2.05, 16.46], [0.0, 0.0, 17.65], [2.05, 2.05, 17.65], [-10.26, 8.2, 18.84], [-0.0, 2.05, 20.33], [-10.26, 8.2, 22.34], [-0.02, 2.05, 23.89], [4.08, 4.09, 25.08], [2.03, 2.04, 25.08], [-10.26, 8.19, 26.28], [-0.05, 1.97, 27.93], [2.05, 4.1, 7.41], [0.0, 6.15, 9.02], [0.01, 4.1, 10.23], [-2.05, 2.05, 10.23], [2.05, 4.1, 11.45], [0.0, 6.15, 12.96], [2.05, 4.1, 14.97], [0.0, 6.15, 16.46], [-0.0, 4.1, 17.65], [-2.05, 2.05, 17.65], [2.05, 4.1, 18.84], [0.0, 6.15, 20.33], [2.05, 4.1, 22.34], [0.0, 6.15, 23.92], [-0.01, 4.09, 25.12], [-2.05, 2.04, 25.11], [2.05, 4.07, 26.33], [0.01, 6.16, 27.82], [-9.62, 7.82, 48.59], [-1.46, 7.39, 48.58], [-4.86, 4.87, 47.5], [-2.81, 6.93, 47.79], [-8.24, 6.92, 46.84], [-2.85, 8.3, 46.84], [-5.45, 8.98, 46.14], [-5.64, 6.24, 46.14], [-7.6, 5.56, 45.32], [-0.07, 6.24, 45.28], [-4.19, 7.74, 44.43], [-6.9, 7.49, 44.43], [-6.21, 4.75, 43.86], [-8.98, 6.37, 43.86], [-2.81, 6.93, 42.98], [-4.86, 4.88, 42.98], [-4.99, 3.52, 42.11], [-10.21, 7.6, 42.12], [-7.47, 6.91, 41.53], [-3.62, 8.31, 41.53], [-0.08, 6.24, 40.66], [-7.59, 5.56, 40.66], [-6.24, 5.69, 39.79], [-4.85, 9.53, 39.79], [-9.63, 8.17, 39.21], [-1.46, 7.05, 39.21], [-6.23, 10.35, 38.34], [-2.81, 6.93, 38.34], [-8.41, 6.94, 37.47], [-2.69, 8.28, 37.47], [-5.42, 8.97, 36.88], [-5.67, 6.25, 36.88], [-7.6, 5.56, 36.01], [-0.07, 6.24, 36.01], [-4.2, 7.73, 35.13], [-6.89, 7.49, 35.13], [-6.21, 4.74, 34.56], [-8.97, 6.37, 34.55], [-2.81, 6.92, 33.69], [-4.86, 4.86, 33.71], [-4.96, 3.49, 32.85], [-10.23, 7.63, 32.85], [-7.65, 6.93, 32.14], [-3.48, 8.27, 32.16], [-5.57, 7.57, 31.5], [-7.63, 5.53, 31.22], [-6.29, 5.98, 30.4], [-4.88, 9.15, 30.42], [-4.15, 6.45, 48.59], [-0.1, 1.93, 48.58], [0.61, 3.51, 47.5], [-1.44, 1.46, 47.79], [-2.77, 5.56, 46.84], [-1.48, 2.83, 46.84], [-4.08, 3.51, 46.14], [-0.17, 4.87, 46.14], [-2.13, 4.19, 45.32], [-11.01, 8.98, 45.28], [-2.82, 2.27, 44.43], [-1.43, 6.12, 44.43], [-0.74, 3.39, 43.86], [-3.51, 5.0, 43.86], [-1.44, 1.46, 42.98], [0.61, 3.51, 42.98], [0.48, 2.15, 42.11], [-4.74, 6.23, 42.12], [-2.0, 5.55, 41.53], [-2.25, 2.84, 41.53], [-11.02, 8.98, 40.66], [-2.13, 4.19, 40.66], [-0.77, 4.32, 39.79], [-3.48, 4.06, 39.79], [-4.16, 6.8, 39.21], [-0.09, 1.58, 39.21], [-4.86, 4.88, 38.34], [-1.44, 1.46, 38.34], [-2.94, 5.57, 37.47], [-1.32, 2.81, 37.47], [-4.05, 3.5, 36.88], [-0.2, 4.89, 36.88], [-2.13, 4.19, 36.01], [-11.01, 8.98, 36.01], [-2.83, 2.26, 35.13], [-1.42, 6.12, 35.13], [-0.75, 3.39, 34.56], [-3.5, 4.99, 34.56], [-1.44, 1.46, 33.69], [0.61, 3.52, 33.71], [0.51, 2.16, 32.84], [-4.77, 6.22, 32.85], [-2.15, 5.57, 32.15], [-2.11, 2.81, 32.16], [-0.08, 6.23, 31.48], [-2.13, 4.19, 31.23], [-0.79, 4.62, 30.42], [-3.48, 3.75, 30.42], [1.32, 5.08, 48.59], [-6.93, 8.76, 48.58], [-6.23, 10.34, 47.5], [-8.28, 8.29, 47.79], [2.7, 4.19, 46.84], [-8.32, 9.67, 46.84], [1.39, 2.15, 46.14], [-11.11, 7.61, 46.14], [-8.96, 11.03, 45.32], [-5.54, 7.61, 45.28], [-9.66, 9.1, 44.43], [-0.06, 0.65, 44.43], [-7.58, 10.22, 43.86], [1.96, 3.63, 43.86], [-8.28, 8.3, 42.98], [-6.23, 10.35, 42.98], [-6.35, 8.99, 42.11], [0.73, 4.86, 42.12], [3.47, 4.18, 41.53], [-9.09, 9.67, 41.53], [-5.55, 7.61, 40.66], [-8.96, 11.03, 40.66], [-7.61, 11.16, 39.79], [1.99, 2.7, 39.79], [1.31, 5.43, 39.21], [-6.92, 8.42, 39.21], [0.61, 3.51, 38.34], [-8.28, 8.29, 38.34], [2.53, 4.2, 37.47], [-8.15, 9.65, 37.47], [1.42, 2.13, 36.88], [-11.14, 7.62, 36.88], [-8.96, 11.03, 36.01], [-5.54, 7.61, 36.01], [-9.66, 9.1, 35.13], [-0.05, 0.65, 35.13], [-7.58, 10.22, 34.55], [1.96, 3.64, 34.56], [-8.28, 8.3, 33.69], [-6.23, 10.35, 33.7], [-6.33, 8.97, 32.85], [0.7, 4.88, 32.85], [3.33, 4.22, 32.16], [-8.91, 9.67, 32.14], [-10.99, 9.02, 31.49], [-8.92, 11.05, 31.21], [-7.57, 11.53, 30.42], [2.05, 2.4, 30.39]], "relaxed_positions_A": [[-6.15, 8.21, 7.41], [-8.2, 10.25, 9.02], [-8.2, 8.21, 10.23], [-6.15, 10.26, 10.23], [-6.15, 8.21, 11.45], [-8.2, 10.26, 12.96], [-6.15, 8.2, 14.97], [-8.2, 10.26, 16.46], [-8.2, 8.2, 17.65], [-6.15, 10.26, 17.65], [-6.15, 8.2, 18.84], [-8.2, 10.26, 20.33], [-6.15, 8.2, 22.34], [-8.21, 10.26, 23.81], [-8.21, 8.2, 24.97], [-6.16, 10.26, 24.98], [-6.16, 8.21, 26.17], [-8.21, 10.16, 27.72], [-2.05, 4.1, 7.41], [-4.1, 6.15, 9.02], [-4.1, 4.1, 10.23], [-2.05, 6.15, 10.23], [-2.05, 4.1, 11.45], [-4.1, 6.15, 12.96], [-2.05, 4.1, 14.97], [-4.1, 6.15, 16.46], [-4.1, 4.1, 17.65], [-2.05, 6.15, 17.65], [-2.05, 4.1, 18.84], [-4.1, 6.15, 20.33], [-2.05, 4.1, 22.34], [-4.09, 6.15, 23.83], [-4.09, 4.11, 25.04], [-2.05, 6.16, 25.04], [-2.05, 4.1, 26.23], [-4.06, 6.24, 27.85], [-6.15, 4.1, 7.41], [-8.2, 6.15, 9.02], [-4.1, 8.21, 10.23], [-6.15, 6.15, 10.23], [-6.15, 4.1, 11.45], [-8.2, 6.15, 12.96], [-2.05, 8.2, 14.97], [-8.2, 6.15, 16.46], [-4.1, 8.2, 17.65], [-6.15, 6.15, 17.65], [-2.05, 8.2, 18.84], [-8.2, 6.15, 20.33], [-2.05, 8.2, 22.34], [-8.2, 6.15, 23.81], [-4.09, 8.21, 25.01], [-6.14, 6.16, 25.01], [-6.16, 4.12, 26.21], [-8.2, 6.23, 27.69], [-10.26, 8.21, 7.41], [0.0, 2.05, 9.02], [-12.3, 8.21, 10.23], [-10.25, 10.26, 10.23], [-10.26, 8.21, 11.45], [0.0, 2.05, 12.96], [-10.26, 8.2, 14.97], [0.0, 2.05, 16.46], [0.0, 0.0, 17.65], [2.05, 2.05, 17.65], [-10.26, 8.2, 18.84], [0.0, 2.05, 20.33], [-10.26, 8.2, 22.34], [-0.01, 2.05, 23.84], [4.09, 4.1, 25.01], [2.04, 2.05, 25.01], [-10.25, 8.19, 26.18], [-0.06, 1.97, 27.85], [2.05, 4.1, 7.41], [0.0, 6.15, 9.02], [0.01, 4.1, 10.23], [-2.05, 2.05, 10.23], [2.05, 4.1, 11.45], [0.0, 6.15, 12.96], [2.05, 4.1, 14.97], [0.0, 6.15, 16.46], [0.0, 4.1, 17.65], [-2.05, 2.05, 17.65], [2.05, 4.1, 18.84], [0.0, 6.15, 20.33], [2.05, 4.1, 22.34], [0.0, 6.15, 23.86], [-0.0, 4.09, 25.04], [-2.05, 2.05, 25.04], [2.06, 4.09, 26.21], [0.01, 6.16, 27.76], [-9.62, 7.82, 48.64], [-1.47, 7.39, 48.63], [-4.86, 4.87, 47.56], [-2.81, 6.93, 47.84], [-8.25, 6.92, 46.89], [-2.85, 8.3, 46.9], [-5.45, 8.98, 46.19], [-5.64, 6.24, 46.19], [-7.6, 5.56, 45.37], [-0.08, 6.24, 45.34], [-4.19, 7.74, 44.48], [-6.9, 7.49, 44.48], [-6.22, 4.75, 43.91], [-8.98, 6.37, 43.91], [-2.81, 6.93, 43.04], [-4.86, 4.88, 43.04], [-4.99, 3.52, 42.17], [-10.21, 7.6, 42.17], [-7.47, 6.91, 41.58], [-3.62, 8.3, 41.58], [-0.08, 6.24, 40.71], [-7.6, 5.56, 40.71], [-6.24, 5.69, 39.84], [-4.85, 9.53, 39.84], [-9.64, 8.17, 39.26], [-1.46, 7.05, 39.26], [-6.23, 10.35, 38.39], [-2.81, 6.93, 38.39], [-8.41, 6.94, 37.52], [-2.69, 8.28, 37.52], [-5.42, 8.97, 36.94], [-5.67, 6.25, 36.94], [-7.6, 5.56, 36.07], [-0.08, 6.24, 36.07], [-4.19, 7.73, 35.2], [-6.9, 7.48, 35.2], [-6.22, 4.75, 34.63], [-8.98, 6.36, 34.62], [-2.81, 6.92, 33.74], [-4.86, 4.86, 33.77], [-4.96, 3.49, 32.92], [-10.23, 7.63, 32.92], [-7.64, 6.93, 32.21], [-3.48, 8.27, 32.22], [-5.56, 7.58, 31.55], [-7.62, 5.54, 31.28], [-6.27, 5.98, 30.49], [-4.89, 9.18, 30.51], [-4.15, 6.45, 48.64], [-0.1, 1.92, 48.63], [0.61, 3.51, 47.56], [-1.45, 1.46, 47.84], [-2.78, 5.56, 46.89], [-1.49, 2.83, 46.9], [-4.09, 3.51, 46.19], [-0.17, 4.87, 46.19], [-2.13, 4.19, 45.37], [-11.02, 8.98, 45.34], [-2.82, 2.27, 44.48], [-1.43, 6.12, 44.48], [-0.75, 3.38, 43.91], [-3.51, 5.0, 43.91], [-1.44, 1.46, 43.04], [0.61, 3.51, 43.04], [0.48, 2.15, 42.17], [-4.74, 6.23, 42.17], [-2.0, 5.55, 41.58], [-2.25, 2.84, 41.58], [-11.02, 8.98, 40.71], [-2.13, 4.19, 40.71], [-0.77, 4.32, 39.84], [-3.48, 4.06, 39.84], [-4.17, 6.8, 39.26], [-0.09, 1.58, 39.26], [-4.86, 4.88, 38.39], [-1.44, 1.46, 38.39], [-2.94, 5.57, 37.52], [-1.32, 2.81, 37.52], [-4.06, 3.5, 36.94], [-0.2, 4.89, 36.94], [-2.13, 4.19, 36.07], [-11.02, 8.98, 36.07], [-2.82, 2.26, 35.2], [-1.43, 6.12, 35.2], [-0.75, 3.39, 34.62], [-3.5, 4.99, 34.62], [-1.44, 1.46, 33.74], [0.6, 3.52, 33.77], [0.5, 2.15, 32.92], [-4.76, 6.23, 32.92], [-2.15, 5.57, 32.22], [-2.11, 2.81, 32.22], [-0.08, 6.24, 31.53], [-2.13, 4.19, 31.29], [-0.78, 4.61, 30.5], [-3.49, 3.77, 30.5], [1.32, 5.08, 48.64], [-6.94, 8.76, 48.63], [-6.23, 10.34, 47.56], [-8.28, 8.29, 47.84], [2.69, 4.19, 46.89], [-8.32, 9.67, 46.9], [1.38, 2.15, 46.19], [-11.11, 7.61, 46.19], [-8.97, 11.03, 45.37], [-5.55, 7.61, 45.34], [-9.66, 9.1, 44.48], [-0.06, 0.65, 44.48], [-7.58, 10.22, 43.91], [1.96, 3.63, 43.91], [-8.28, 8.3, 43.04], [-6.23, 10.34, 43.04], [-6.36, 8.99, 42.17], [0.73, 4.86, 42.17], [3.47, 4.18, 41.58], [-9.09, 9.67, 41.58], [-5.55, 7.61, 40.71], [-8.96, 11.03, 40.71], [-7.61, 11.15, 39.84], [1.99, 2.7, 39.84], [1.3, 5.43, 39.26], [-6.93, 8.42, 39.26], [0.61, 3.51, 38.39], [-8.28, 8.29, 38.39], [2.53, 4.2, 37.52], [-8.16, 9.65, 37.52], [1.41, 2.13, 36.94], [-11.14, 7.62, 36.94], [-8.97, 11.03, 36.07], [-5.55, 7.61, 36.07], [-9.66, 9.1, 35.2], [-0.06, 0.65, 35.2], [-7.59, 10.23, 34.62], [1.96, 3.63, 34.62], [-8.28, 8.29, 33.74], [-6.23, 10.35, 33.76], [-6.34, 8.97, 32.92], [0.71, 4.89, 32.91], [3.33, 4.21, 32.22], [-8.92, 9.66, 32.21], [-11.0, 9.01, 31.54], [-8.93, 11.05, 31.28], [-7.57, 11.51, 30.5], [2.02, 2.41, 30.48]], "largest_force_eV_per_A": 0.038}, "run_times": ["structure search with the learned potential PET-MAD and D3 (234 atoms): 503 s on 16 vCPUs (Intel Xeon).", "r²SCAN+rVV10 potentials and edges of a bulk crystal in our DFT code, 2 runs (6 to 12 atoms): 5 to 11 s each on 16 vCPUs (AMD EPYC).", "HSE06 band edges of a bulk crystal in our DFT code (6 atoms): 23 s on 16 vCPUs (AMD EPYC).", "HSE06 band edges of a bulk crystal in our DFT code (12 atoms): 9 s on 16 vCPUs (AMD EPYC).", "r²SCAN+rVV10 relaxation of a slab in our DFT code, 3 runs (90 to 234 atoms): 134 to 1,566 s each on 16 vCPUs (AMD EPYC).", "r²SCAN+rVV10 single point of a slab in our DFT code, 3 runs (90 to 234 atoms): 67 to 332 s each on 16 vCPUs (Intel Xeon)."]}